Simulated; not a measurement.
{"formula": "La2AsSe", "space_group": "I4_1/amd", "property": "plasma frequency and Fermi velocity", "method": {"name": "r²SCAN+rVV10", "program": "The DFT code and BoltzTraP2 26.3.1", "known_error": "In our tests on 28 metals, its plasma frequencies missed the measured ones by 13% in the median and were mostly too high, most of all in the magnets Fe and FeSn, at 1.7 and 2.6 times the measured."}, "notes": ["BoltzTraP2 interpolated the bands from 288 irreducible k-points. The sums over the Fermi surface are at 300 K, without spin–orbit coupling. The plasma frequency is Drude's, unscreened. All electrons are taken to have one mean free path λ, which isn't calculated. Correlations that make electrons heavier are left out."], "values": {"plasma_frequency_eV": 4.13, "rms_fermi_velocity_1e5_m_per_s": 6.97, "resistivity_times_mean_free_path_1e-16_ohm_m2": 20.7, "lowest_plasma_frequency_eV": 3.95, "highest_plasma_frequency_eV": 4.22, "resistivity_times_mean_free_path_along_best_axis_1e-16_ohm_m2": 20.0, "resistivity_times_mean_free_path_along_worst_axis_1e-16_ohm_m2": 22.2}, "structure": {"origin_choice": 2, "cell": {"a": 6.121, "c": 12.278}, "sites": [["La", "8e", 0, 0.25, 0.121], ["As", "4a", 0, 0.75, 0.125], ["Se", "4b", 0, 0.25, 0.375]], "relaxed_in": "r²SCAN+rVV10", "starting_structure": "a guess, made by putting other elements into another crystal's structure, and relaxing or resizing it with learned potentials"}, "ground_state": {"method": "r²SCAN+rVV10", "program": "dft", "energy_above_hull_meV_per_atom": 0, "magnetic_order": "none"}, "notes_on_the_results": {"notes": ["The plasma frequency is 4.22 eV in the ab plane and 3.95 along c, with a root mean square of 4.13. On their own k-mesh, these sums have 0.39 states per eV and atom at the Fermi level.", "The resistivity times λ is 20.0 × 10⁻¹⁶ Ω m² in the ab plane and 22.2 along c, with a harmonic mean of 20.7."]}, "run_times": {"this_property": ["r²SCAN+rVV10 single point with band energies (8 atoms, 200 k-points, bands at 46 k-points): 12 s on 4 vCPUs (AMD EPYC).", "r²SCAN+rVV10 single point with band energies, 4 runs (8 atoms, 200 k-points): from 9 s (bands at 100 k-points) to 22 s (bands at 320 k-points) on 16 vCPUs (AMD EPYC), summing to 54 s.", "BoltzTraP2, band interpolation and Boltzmann transport, 3 runs (8 atoms, 4 bands): from 5 s (100 irreducible k-points) to 6 s (46 irreducible k-points) on 4 vCPUs (AMD EPYC), summing to 16 s.", "Together these used 16 vCPU-minutes."]}}